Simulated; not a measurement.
{"formula": "MgCuIn", "space_group": "P-62m", "property": "Bader charges", "method": {"name": "r²SCAN, with Bader's analysis of the density", "program": "our DFT code", "known_error": "In our tests on over 100 crystals, our DFT code's and VASP's mean charges of an element differed by 0.01 e in the median, and by about 0.3 e at most, in perchlorates, where our DFT code's match a calculation with all the electrons."}, "notes": ["Sites are numbered by element in the order of the structure's list, and are given only where an element's atoms differ by 0.05 e or more.", "A Bader charge is not an oxidation state: in a salt it's usually smaller, and in an alloy it also counts how the atoms share the space.", "Our own script averages the atoms' charges, and gives any maximum of the density on a bond between two like atoms of a non-metal or metalloid to those atoms.", "Electrons between the atoms, as in an electride, count as an atom's unless the density has a maximum there."], "structure": {"cell": {"a": 7.562, "c": 3.288}, "sites": [["Mg", "3f", 0.3816, 0, 0], ["Cu", "1a", 0, 0, 0], ["Cu", "2d", "1/3", "2/3", 0.5], ["In", "3g", 0.7146, 0, 0.5]], "relaxed_in": "r²SCAN", "starting_structure": "a guess, made by putting other elements into a known structure and scaling its cell"}, "values": {"mean_charges_e": {"Mg": 1.56, "Cu": -1.0, "In": -0.56}, "charges_of_unlike_sites_e": {"Cu1": -0.76, "Cu2": -1.12}, "mean_basin_volumes_Å3": {"Mg": 6.5, "Cu": 21.7, "In": 26.1}}, "ground_state": {"method": "r²SCAN", "program": "our DFT code", "energy_above_hull_meV_per_atom": 30, "magnetic_order": "none"}, "run_times": {"this_property": ["Our DFT code, r²SCAN single point with Bader charges (9 atoms, 735 k-points): 36 s on 4 vCPUs (AMD EPYC)."]}}